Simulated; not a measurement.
{"formula": "AuIn5Te8", "space_group": "C2", "property": "surface energy and band edges", "of": {"face": "(1 1 -1)", "terminations": ["half a plane of Te, with Te at 1.17 Å beneath it as cut", "half a plane of Te, with AuIn at 0.76 Å beneath it as cut"]}, "method": {"name": "r²SCAN+rVV10 on a slab", "program": "dft"}, "notes": ["The cut leaves half of one plane on each side, and a face that ends in a whole plane can have very different values.", "The cut breaks 3.5 In–Te (2.77 to 2.86 Å) and 2.3 Au–Te (2.73 to 2.74 Å) bonds per nm², for the two new faces together.", "The slab's two sides differ, so its energy and stress are their means, and any pair of numbers is in the order of the terminations.", "The slab is bare and stoichiometric. A learned potential (PET-OMat) chose its cut.", "The values leave out spin–orbit coupling.", "The remaining notes are on the crystal's structure and ground state.", "The ground state's two gaps alone don't show whether spin–orbit coupling has inverted the bands.", "Without spin–orbit coupling, a narrow gap in r²SCAN+rVV10 of a compound of Sb, Te, Hg or Tl can be too wide as well as too narrow.", "With spin–orbit coupling a gap in r²SCAN+rVV10 is usually too narrow, unless the bands are inverted, so it needn't be nearer the real one than the gap without."], "caution": "Some of these results are doubtful; see the notes after them.", "structure": {"cell": {"a": 8.832, "b": 12.441, "c": 8.834, "beta": 90.15}, "sites": [["Au", "2a", 0, 0, 0], ["In", "2a", 0, 0.485, 0], ["In", "2b", 0, 0.0086, 0.5], ["In", "2b", 0, 0.4952, 0.5], ["In", "4c", 0.2367, 0.2466, 0.2431], ["Te", "4c", 0.0194, 0.6331, 0.2474], ["Te", "4c", 0.034, 0.1334, 0.7575], ["Te", "4c", 0.2396, 0.8619, 0.0261], ["Te", "4c", 0.2453, 0.8603, 0.4751]], "relaxed_in": "r²SCAN+rVV10", "starting_structure": "a guess, made by putting other elements into another crystal's structure, and relaxing or resizing it with learned potentials", "slab": {"atoms": 42, "thickness_A": 16.8, "surface_cell": {"a": 7.63, "b": 11.66, "gamma": 102.5}}}, "values": {"mean_surface_energy_J_per_m2": null, "ionisation_energy_eV": null, "electron_affinity_eV": null}, "ground_state": {"method": "r²SCAN+rVV10", "program": "dft", "energy_above_hull_meV_per_atom": 0, "magnetic_order": "none"}, "notes_on_the_results": {"notes": ["As cut, the slab seems to have an electric field inside, from a polar cut or from charge that passes between its sides, and it wasn't relaxed. Another termination of this face needn't have one. Such a field tilts a slab's levels, and makes its energy depend on its thickness. So its figures are unreliable, and none is given as a value."], "on_the_method": {"known_error": "None applies, since it gives no value."}}, "run_times": {"this_property": ["The learned potential PET-OMat, first guess at the structure, which DFT may not use (14 atoms): 8 s on 4 vCPUs (Intel Xeon).", "The learned potential PET-OMat, screening and relaxations of candidate slabs, 4 runs (at most 128 atoms): from 1.7 min (1 face) to 8.8 min (16 faces) on 16 vCPUs, summing to 15 min.", "r²SCAN+rVV10 relaxation in a fixed cell, 9 runs (cell with vacuum): from 45 s (28 atoms, 9 k-points, 6 steps) to 8.3 min (84 atoms, 15 k-points, 10 steps) on 16 vCPUs, summing to 24 min.", "r²SCAN+rVV10 single point, 33 runs: from 7 s (14 atoms, 4×4×4 k-mesh) to 12 min (84 atoms, 32 k-points, cell with vacuum) on 16 vCPUs, summing to 77 min.", "r²SCAN+rVV10 single point with band energies, 3 runs (cell with vacuum): from 2.6 min (42 atoms, 16 k-points, bands at 20 k-points) to 6.5 min (70 atoms, 12 k-points, bands at 14 k-points) on 16 vCPUs, summing to 12 min.", "r²SCAN+rVV10 single point with band energies, 2 runs (14 atoms, 45 k-points, bands at 1 k-point): 20 to 21 s each on 4 vCPUs (AMD EPYC).", "HSE06 single point with band energies (14 atoms, 45 k-points, bands at 3 k-points): 93 s on 32 vCPUs (Intel Xeon).", "HSE06 single point, 4 runs (cell with vacuum): from 2.0 min (42 atoms, 4 k-points) to 11 min (56 atoms, 6 k-points) on 16 vCPUs, summing to 21 min.", "Together these used 40 vCPU-hours.", "These runs were for 8 cuts of its faces together."]}}